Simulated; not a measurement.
{"formula": "Rb5PtAs2", "space_group": "P6_3/mmc", "property": "plasma frequency and Fermi velocity", "method": {"name": "r²SCAN+rVV10", "program": "The DFT code and BoltzTraP2 26.3.1", "known_error": "In our tests on 28 metals, its plasma frequencies missed the measured ones by 13% in the median and were mostly too high, most of all in the magnets Fe and FeSn, at 1.7 and 2.6 times the measured."}, "notes": ["BoltzTraP2 interpolated the bands from 90 irreducible k-points. The sums over the Fermi surface are at 300 K, without spin–orbit coupling. The plasma frequency is Drude's, unscreened. All electrons are taken to have one mean free path λ, which isn't calculated. Correlations that make electrons heavier are left out.", "These are the figures of the magnetic order that is given, and can change much with that order.", "The remaining notes are on the crystal's structure and ground state.", "The ground state's two gaps alone don't show whether spin–orbit coupling has inverted the bands.", "r²SCAN+rVV10 can give a metal moments that are too large, or that the real one lacks, and can choose the wrong order."], "caution": "Some of these results are doubtful; see the notes after them.", "values": {"plasma_frequency_eV": 0.55, "rms_fermi_velocity_1e5_m_per_s": 1.42, "resistivity_times_mean_free_path_1e-16_ohm_m2": 239, "lowest_plasma_frequency_eV": 0.23, "highest_plasma_frequency_eV": 0.66, "resistivity_times_mean_free_path_along_best_axis_1e-16_ohm_m2": 170, "resistivity_times_mean_free_path_along_worst_axis_1e-16_ohm_m2": null}, "structure": {"cell": {"a": 5.867, "c": 19.613}, "sites": [["Rb", "2c", "1/3", "2/3", 0.25], ["Rb", "4e", 0, 0, 0.1576], ["Rb", "4f", "1/3", "2/3", 0.0495], ["Pt", "2d", "1/3", "2/3", 0.75], ["As", "4f", "1/3", "2/3", 0.627]], "relaxed_in": "r²SCAN+rVV10", "starting_structure": "a guess, made by putting other elements into another crystal's structure, and relaxing or resizing it with learned potentials"}, "ground_state": {"method": "r²SCAN+rVV10", "program": "dft", "energy_above_hull_meV_per_atom": 0, "magnetic_order": "antiferromagnetic", "kind_of_order_is_decided_in_this_method": false}, "notes_on_the_results": {"notes": ["The plasma frequency is 0.66 eV in the ab plane and 0.23 along c, with a root mean square of 0.55. On their own k-mesh, these sums have 0.21 states per eV and atom at the Fermi level.", "The resistivity times λ is 170 × 10⁻¹⁶ Ω m² in the ab plane and 1300 along c, with a harmonic mean of 239. A product of over 999 isn't given as a value, since it is only rough, and the k-mesh's noise can make it far too low.", "In this method it has few carriers, whose number rests on a slight overlap of the bands, so these figures are only rough.", "The remaining notes are on the crystal's structure and ground state.", "The magnetic order is undecided, since the lowest states are too close to rank with confidence."]}, "run_times": {"this_property": ["r²SCAN+rVV10 single point with band energies, 5 runs (16 atoms, 243 k-points, spin-polarised): from 42 s (bands at 20 k-points) to 8.8 min (bands at 320 k-points) on 16 vCPUs (Intel Xeon), summing to 17 min.", "BoltzTraP2, band interpolation and Boltzmann transport, 3 runs (16 atoms, 10 bands): from 2 s (20 irreducible k-points) to 3 s (90 irreducible k-points) on 4 vCPUs (AMD EPYC), summing to 7 s.", "Together these used 4.4 vCPU-hours."]}}